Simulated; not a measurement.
{"formula": "Y2MnO2Se2", "space_group": "P-4m2", "property": "surface energy and band edges", "of": {"face": "(0 0 1)", "terminations": ["Se, with Mn at 1.62 Å beneath it as cut", "Y, with 2 O at 1.12 Å beneath it as cut"]}, "method": {"name": "r²SCAN on a slab", "program": "dft"}, "notes": ["The cut breaks 26.9 Y–Se (3.23 Å) bonds per nm², for the two new faces together.", "The slab's two sides differ, so its energy and stress are their means, and any pair of numbers is in the order of the terminations.", "The slab is bare and stoichiometric. A learned potential (PET-OMat) chose its cut.", "The remaining notes are on the crystal's structure and ground state.", "r²SCAN can choose the wrong magnetic order, or give one to a crystal that really has none."], "caution": "Some of these results are doubtful; see the notes after them.", "values": {"mean_surface_energy_J_per_m2": null, "ionisation_energy_eV": null, "electron_affinity_eV": null}, "structure": {"cell": {"a": 3.857, "c": 8.95}, "sites": [["Y", "2g", 0, 0.5, 0.3753], ["Mn", "1a", 0, 0, 0], ["O", "1c", 0.5, 0.5, 0.5], ["O", "1d", 0, 0, 0.5], ["Se", "2g", 0, 0.5, 0.8184]], "relaxed_in": "r²SCAN", "starting_structure": "a guess, made by putting other elements into another crystal's structure, and relaxing or resizing it with learned potentials", "slab": {"atoms": 42, "thickness_A": 26.8, "surface_cell": {"a": 5.45, "b": 5.45, "gamma": 90.0}}}, "ground_state": {"method": "r²SCAN", "program": "dft", "energy_above_hull_meV_per_atom": 17, "magnetic_order": "antiferromagnetic"}, "notes_on_the_results": {"notes": ["As cut, the slab has an electric field inside, from a polar cut or from charge that passes between its sides, and it wasn't relaxed. Another termination of this face needn't have one. Such a field tilts a slab's levels, and makes its energy depend on its thickness. So its figures are unreliable, and none is given as a value.", "The remaining notes are on the crystal's structure and ground state.", "Learned potentials relaxed some other structures of this formula and put them higher, and DFT didn't calculate them, so one may still be lower.", "Without a U, the gap in r²SCAN of a compound with moments on an open d shell can be several times too narrow."], "on_the_method": {"known_error": "None applies, since it gives no value."}}, "run_times": {"this_property": ["The learned potential PET-OMat, first guess at the structure, which DFT may not use (14 atoms): 7 s on 4 vCPUs (Intel Xeon).", "The learned potential PET-OMat, screening and relaxations of candidate slabs, 7 runs: from 42 s (at most 96 atoms, 1 face) to 3.0 min (at most 96 atoms, 11 faces) on 16 vCPUs, summing to 10 min.", "r²SCAN single point, 23 runs (spin-polarised): from 16 s (14 atoms, 66 k-points) to 60 min (112 atoms, 32 k-points, cell with vacuum) on 16 vCPUs, summing to 2.7 h.", "r²SCAN single point, 4 runs (14 atoms, spin-polarised): from 25 s (48 k-points) to 2.1 min (120 k-points) on 4 vCPUs, summing to 5.0 min.", "r²SCAN single point, 3 runs (spin-polarised, cell with vacuum): from 10 min (112 atoms, 32 k-points) to 28 min (126 atoms, 24 k-points) on 32 vCPUs, summing to 54 min.", "r²SCAN relaxation in a fixed cell, 3 runs (spin-polarised, cell with vacuum): from 3.7 min (70 atoms, 6 k-points, 7 steps) to 17 min (112 atoms, 15 k-points, 4 steps) on 16 vCPUs (AMD EPYC), summing to 34 min.", "HSE06 single point with band energies (14 atoms, 32 k-points, bands at 2 k-points, spin-polarised): 44 s on 16 vCPUs (AMD EPYC).", "r²SCAN single point with band energies (14 atoms, 32 k-points, bands at 1 k-point, spin-polarised): 29 s on 4 vCPUs (Intel Xeon).", "HSE06 single point (70 atoms, 6 k-points, spin-polarised, cell with vacuum): 7.5 min on 32 vCPUs (AMD EPYC).", "Together these used 89 vCPU-hours.", "These runs were for 8 cuts of its faces together."]}}